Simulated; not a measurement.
{"series": "Wet etching by water, helped by H₃PO₄, with 3 further water molecules: SiH₂(OH) bound to a dopant", "what_changes": "the group that leaves", "about": "These values are gathered from the members' own records, and the series may have further members that aren't given here. A pair of members is compared in the methods that have both. The methods disagree on it if two put it in opposite orders, each by more than any stated margin, and it's otherwise too close to tell if one is within that margin. Signs are counted likewise. A percentage is null where the mean size is within the margin. Agreement between methods doesn't show that they're right.", "quantities": [{"quantity": "the free-energy barrier at 25 °C, in kJ/mol, as the largest rise from the separate reactants, their complex or an intermediate", "methods_and_checks": ["Each cluster is a free molecule, whose name gives the bond that breaks after a dash, or as atoms 1 and 2 of its SMILES, and one step's rate isn't a film's etch rate. The functionals' values are def2-TZVPD single points by PySCF 2.15.1, in SMD water unless another continuum is named, on B3LYP-D4's structures, which a learned potential proposed, and with B3LYP-D4's vibrations. Any CCSD(T) is Psi4 1.11's DLPNO, with MP2's correction to the basis limit and ωB97M-V's solvation. The separate reactants are the cluster alone, and the etchant with its waters, each at 1 mol/L but for water, which is pure. Every method's barrier is along the path whose top is the lowest found by ωB97M-V, though it may start from a minimum beside that path, and every method's highest free energy is on that same path, which needn't be the lowest by the other methods. These calculations missed their check against measurements. ωB97M-V's barriers are 13 kJ/mol (17%) off on average for molecules in water, and order 49 of 53 clearly different pairs rightly, but its differences are about as far off as the measured ones are large. Against films' etch rates it's 27 kJ/mol (30%) off for Si, Ge and their compounds, and 44 (54%) too low for metals' oxides. It orders only 24 of 35 clear pairs of films rightly, and wrongly makes nitride faster than silica in dilute HF, and Ge slower than Si in H₂O₂.", "Water's own path also runs in such a bath, so a barrier above water's doesn't mean that this etchant slows the step."], "members": [{"member": "SiH₂(OH)–SiH₃", "note": "Direct.", "ωB97M-V": 114.4, "PBE0-D3(BJ)": 110.4, "r²SCAN-D4": 110.7, "LC-ωPBE-D3(BJ)": 129.0, "ωB97M-V in C-PCM": 118.5}, {"member": "SiH₂(OH)–BH₃⁻", "note": "Direct.", "ωB97M-V": 79.8, "PBE0-D3(BJ)": 64.7, "r²SCAN-D4": 59.8, "LC-ωPBE-D3(BJ)": 72.7, "ωB97M-V in C-PCM": 72.8}, {"member": "SiH₂(OH)–PH₂", "note": "Associative.", "ωB97M-V": 79.8, "PBE0-D3(BJ)": 72.1, "r²SCAN-D4": 67.1, "LC-ωPBE-D3(BJ)": 65.6, "ωB97M-V in C-PCM": 83.3}, {"member": "SiH₂(OH)–AsH₂", "note": "Direct.", "ωB97M-V": 83.4, "PBE0-D3(BJ)": 69.0, "r²SCAN-D4": 66.8, "LC-ωPBE-D3(BJ)": 67.6, "ωB97M-V in C-PCM": 96.9}, {"member": "SiH₂(OH)–SbH₂", "note": "Direct.", "ωB97M-V": 76.0, "PBE0-D3(BJ)": 70.1, "r²SCAN-D4": 68.0, "LC-ωPBE-D3(BJ)": 78.1, "ωB97M-V in C-PCM": 75.1}], "agreement": {"margin": 4.0, "all methods": {"on_each_member's_sign": {"agree": 5, "disagree": 0}, "on_each_pair's_order": {"agree": 4, "disagree": 4, "too_close_to_tell": 2}}, "PBE0-D3(BJ) against ωB97M-V": {"on_each_member's_sign": {"agree": 5, "disagree": 0}, "on_each_pair's_order": {"agree": 4, "disagree": 0, "too_close_to_tell": 6}, "mean_difference": -9.42, "mean_absolute_difference_as_percent_of_the_mean_size": 10.9, "mean_absolute_difference_in_changes_between_members_as_percent_of_their_mean_size": 38.2}, "r²SCAN-D4 against ωB97M-V": {"on_each_member's_sign": {"agree": 5, "disagree": 0}, "on_each_pair's_order": {"agree": 4, "disagree": 0, "too_close_to_tell": 6}, "mean_difference": -12.2, "mean_absolute_difference_as_percent_of_the_mean_size": 14.1, "mean_absolute_difference_in_changes_between_members_as_percent_of_their_mean_size": 51.2}, "LC-ωPBE-D3(BJ) against ωB97M-V": {"on_each_member's_sign": {"agree": 5, "disagree": 0}, "on_each_pair's_order": {"agree": 4, "disagree": 1, "too_close_to_tell": 5}, "mean_difference": -4.08, "mean_absolute_difference_as_percent_of_the_mean_size": 12.4, "mean_absolute_difference_in_changes_between_members_as_percent_of_their_mean_size": 95.9}, "ωB97M-V in C-PCM against ωB97M-V": {"on_each_member's_sign": {"agree": 5, "disagree": 0}, "on_each_pair's_order": {"agree": 5, "disagree": 0, "too_close_to_tell": 5}, "mean_difference": 2.64, "mean_absolute_difference_as_percent_of_the_mean_size": 6.7, "mean_absolute_difference_in_changes_between_members_as_percent_of_their_mean_size": 57.2}}}, {"quantity": "the path's highest free energy above the separate reactants at 25 °C, in kJ/mol", "methods_and_checks": ["Each cluster is a free molecule, whose name gives the bond that breaks after a dash, or as atoms 1 and 2 of its SMILES, and one step's rate isn't a film's etch rate. The functionals' values are def2-TZVPD single points by PySCF 2.15.1, in SMD water unless another continuum is named, on B3LYP-D4's structures, which a learned potential proposed, and with B3LYP-D4's vibrations. Any CCSD(T) is Psi4 1.11's DLPNO, with MP2's correction to the basis limit and ωB97M-V's solvation. The separate reactants are the cluster alone, and the etchant with its waters, each at 1 mol/L but for water, which is pure. Every method's barrier is along the path whose top is the lowest found by ωB97M-V, though it may start from a minimum beside that path, and every method's highest free energy is on that same path, which needn't be the lowest by the other methods. These calculations missed their check against measurements. ωB97M-V's barriers are 13 kJ/mol (17%) off on average for molecules in water, and order 49 of 53 clearly different pairs rightly, but its differences are about as far off as the measured ones are large. Against films' etch rates it's 27 kJ/mol (30%) off for Si, Ge and their compounds, and 44 (54%) too low for metals' oxides. It orders only 24 of 35 clear pairs of films rightly, and wrongly makes nitride faster than silica in dilute HF, and Ge slower than Si in H₂O₂.", "Water's own path also runs in such a bath, so a barrier above water's doesn't mean that this etchant slows the step."], "members": [{"member": "SiH₂(OH)–SiH₃", "ωB97M-V": 114.4, "PBE0-D3(BJ)": 110.4, "r²SCAN-D4": 110.7, "LC-ωPBE-D3(BJ)": 129.0, "ωB97M-V in C-PCM": 118.5}, {"member": "SiH₂(OH)–BH₃⁻", "ωB97M-V": 79.8, "PBE0-D3(BJ)": 64.7, "r²SCAN-D4": 59.8, "LC-ωPBE-D3(BJ)": 72.7, "ωB97M-V in C-PCM": 72.8}, {"member": "SiH₂(OH)–PH₂", "ωB97M-V": 79.8, "PBE0-D3(BJ)": 72.1, "r²SCAN-D4": 67.1, "LC-ωPBE-D3(BJ)": 65.6, "ωB97M-V in C-PCM": 83.3}, {"member": "SiH₂(OH)–AsH₂", "ωB97M-V": 83.4, "PBE0-D3(BJ)": 69.0, "r²SCAN-D4": 66.8, "LC-ωPBE-D3(BJ)": 67.6, "ωB97M-V in C-PCM": 96.9}, {"member": "SiH₂(OH)–SbH₂", "ωB97M-V": 76.0, "PBE0-D3(BJ)": 70.1, "r²SCAN-D4": 68.0, "LC-ωPBE-D3(BJ)": 78.1, "ωB97M-V in C-PCM": 75.1}], "agreement": {"margin": 4.0, "all methods": {"on_each_member's_sign": {"agree": 5, "disagree": 0}, "on_each_pair's_order": {"agree": 4, "disagree": 4, "too_close_to_tell": 2}}, "PBE0-D3(BJ) against ωB97M-V": {"on_each_member's_sign": {"agree": 5, "disagree": 0}, "on_each_pair's_order": {"agree": 4, "disagree": 0, "too_close_to_tell": 6}, "mean_difference": -9.42, "mean_absolute_difference_as_percent_of_the_mean_size": 10.9, "mean_absolute_difference_in_changes_between_members_as_percent_of_their_mean_size": 38.2}, "r²SCAN-D4 against ωB97M-V": {"on_each_member's_sign": {"agree": 5, "disagree": 0}, "on_each_pair's_order": {"agree": 4, "disagree": 0, "too_close_to_tell": 6}, "mean_difference": -12.2, "mean_absolute_difference_as_percent_of_the_mean_size": 14.1, "mean_absolute_difference_in_changes_between_members_as_percent_of_their_mean_size": 51.2}, "LC-ωPBE-D3(BJ) against ωB97M-V": {"on_each_member's_sign": {"agree": 5, "disagree": 0}, "on_each_pair's_order": {"agree": 4, "disagree": 1, "too_close_to_tell": 5}, "mean_difference": -4.08, "mean_absolute_difference_as_percent_of_the_mean_size": 12.4, "mean_absolute_difference_in_changes_between_members_as_percent_of_their_mean_size": 95.9}, "ωB97M-V in C-PCM against ωB97M-V": {"on_each_member's_sign": {"agree": 5, "disagree": 0}, "on_each_pair's_order": {"agree": 5, "disagree": 0, "too_close_to_tell": 5}, "mean_difference": 2.64, "mean_absolute_difference_as_percent_of_the_mean_size": 6.7, "mean_absolute_difference_in_changes_between_members_as_percent_of_their_mean_size": 57.2}}}]}